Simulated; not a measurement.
{"series": "Adsorption of the hydrides of C, N, O and F on Si(111), with one H on each top Si atom", "what_changes": "the element", "about": "These values are gathered from the members' own records, and the series may have further members that aren't given here. A pair of members is compared in the methods that have both. The methods disagree on it if two put it in opposite orders, each by more than any stated margin, and it's otherwise too close to tell if one is within that margin. Signs are counted likewise. A percentage is null where the mean size is within the margin. Agreement between methods doesn't show that they're right.", "quantities": [{"quantity": "adsorption energy, in eV", "methods_and_checks": ["Plane-wave PAW DFT, with one adsorbate in a periodic slab's cell. A learned potential proposed the poses, r²SCAN+rVV10 relaxed the best, and the other functionals took its lowest structure, which they relaxed again on metals and left as it was elsewhere, so another form may be lower in them. Each value is for the lowest structure found in which the adsorbate stays whole, counted from the clean slab and the free adsorbate, and is negative for binding. A member that reacted in every start, or in effect in its lowest structure, is missing. Reactions weren't searched for and no barrier was calculated, so a member with no remark on a lower product may be only metastable too. Members can also differ in their cell, as each one's coverage shows, and unlike surfaces in their slab's thickness and in how fully they're ended."], "members": [{"member": "CH4", "note": "0.9 per nm²; no bond to the surface; its class is unchecked against measurements", "r²SCAN+rVV10": -0.08, "rev-vdW-DF2": -0.09, "RPBE-D3": -0.1, "HSE06-D3": -0.12, "ωB97M-V": -0.11}, {"member": "NH3", "note": "0.9 per nm²; no bond to the surface; its class is unchecked against measurements", "r²SCAN+rVV10": -0.13, "rev-vdW-DF2": -0.12, "RPBE-D3": -0.1, "HSE06-D3": -0.13, "ωB97M-V": -0.17}, {"member": "H2O", "note": "0.9 per nm²; no bond to the surface; its class is unchecked against measurements", "r²SCAN+rVV10": -0.11, "rev-vdW-DF2": -0.11, "RPBE-D3": -0.1, "HSE06-D3": -0.12, "ωB97M-V": -0.11}, {"member": "HF", "note": "0.9 per nm²; no bond to the surface; its class is unchecked against measurements", "r²SCAN+rVV10": -0.14, "rev-vdW-DF2": -0.13, "RPBE-D3": -0.11, "HSE06-D3": -0.13, "ωB97M-V": -0.11}], "agreement": {"margin": 0.05, "all methods": {"on_each_member's_sign": {"agree": 4, "disagree": 0}, "on_each_pair's_order": {"agree": 0, "disagree": 0, "too_close_to_tell": 6}}, "rev-vdW-DF2 against r²SCAN+rVV10": {"on_each_member's_sign": {"agree": 4, "disagree": 0}, "on_each_pair's_order": {"agree": 0, "disagree": 0, "too_close_to_tell": 6}, "mean_difference": 0.0025, "mean_absolute_difference_as_percent_of_the_mean_size": 6.5, "mean_absolute_difference_in_changes_between_members_as_percent_of_their_mean_size": null}, "RPBE-D3 against r²SCAN+rVV10": {"on_each_member's_sign": {"agree": 4, "disagree": 0}, "on_each_pair's_order": {"agree": 0, "disagree": 0, "too_close_to_tell": 6}, "mean_difference": 0.0125, "mean_absolute_difference_as_percent_of_the_mean_size": 19.6, "mean_absolute_difference_in_changes_between_members_as_percent_of_their_mean_size": null}, "HSE06-D3 against r²SCAN+rVV10": {"on_each_member's_sign": {"agree": 4, "disagree": 0}, "on_each_pair's_order": {"agree": 0, "disagree": 0, "too_close_to_tell": 6}, "mean_difference": -0.01, "mean_absolute_difference_as_percent_of_the_mean_size": 13.0, "mean_absolute_difference_in_changes_between_members_as_percent_of_their_mean_size": null}, "ωB97M-V against r²SCAN+rVV10": {"on_each_member's_sign": {"agree": 4, "disagree": 0}, "on_each_pair's_order": {"agree": 0, "disagree": 0, "too_close_to_tell": 6}, "mean_difference": -0.01, "mean_absolute_difference_as_percent_of_the_mean_size": 21.7, "mean_absolute_difference_in_changes_between_members_as_percent_of_their_mean_size": null}}}]}